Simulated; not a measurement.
{"title": "Electromigration barriers: the Ti vacancy in Ti5Si3", "crystal": {"formula": "Ti5Si3", "structure": "Mn5Si3 type", "space group": "P6_3/mcm (193)", "r²SCAN conventional cell's edges in Å, and its angles": [7.444, 7.444, 5.112, 90.0, 90.0, 120.0]}, "method": "Plane-wave PAW DFT in our DFT code, in a periodic cell of 144 sites, at the perfect crystal's lattice at 0 K, with no spin–orbit coupling or zero-point energy. The learned potential PET-MAD proposed the starting structures, and gives none of the values. Structures and vibrations are r²SCAN's, without spin, with 0.25 eV of Gaussian smearing and k-points about 0.24 Å⁻¹ apart. Energies are single points on an interpolated mesh that is three times as fine, extrapolated from 0.15 eV of smearing to none, each with a search for lower electronic and magnetic states at 0.41 Å⁻¹. PBEsol and RPBE take those structures, scaled to their own volumes of the crystal. The smooth cutoff's middle is 360 eV in r²SCAN and 360 eV in the others. Each energy is corrected to zero pressure, by r²SCAN's stress and bulk modulus.", "lab_check": "This method missed its lab check. The main method differed from the measured values of 12 energies of vacancies' formation and migration by 12% on average; 5 elements' activation energies of self-diffusion by 3% on average; 5 elements' diffusion coefficients at high temperatures by a factor of 6.9 on average (all too low); 7 tracers' activation energies in compounds by 27% on average (5 too high); and 4 tracers' diffusion coefficients in compounds by a factor of 110 on average (all too low). Those are in Al, Co, Cu, Mo, MoSi2, Ni2Si, Ni3Al, NiAl, TiAl and W, and we found no firm value for Ru, Rh or Ir. Only the compounds' tracers were outside our limits. Compounds were taken as exactly stoichiometric, though a slight excess of one element can move their energies by more than these misses.", "our_tests": "In r²SCAN, in five or six crystals of high symmetry, cells of over twice the size moved 24 single defects' formation energies by 2% on average (0.13 eV at most), and 10 vacancies' barriers by 2% (0.08 eV). One of those cells' 9 searches for an interstitial missed its lowest form, by 0.2 eV. Denser k-points moved such energies by under 1% on average, and prefactors by up to threefold. A second search, on another potential, repeated 20 of 20 defects' barriers, and VASP's single points differed on 13 by under 1% on average (0.04 eV at most). A search can still miss a lower form or route. ", "about": "As this defect travels it carries 1 Ti atom the other way. A migration barrier is the highest saddle of the lowest route found on which the defect advances without end, over the lowest form that has the same atoms, which needn't lie on that route. How much it carries depends on its number too, so the activation energy adds its formation energy, with atoms taken from or given to the bulk. That is an effective energy at 300 °C, with the chemical potentials that the bulk's single defects set at the exact composition. Rates are from classical harmonic transition-state theory, with the forms in equilibrium with each other, and are poor for barriers under about 0.15 eV. All methods use r²SCAN's vibrations of all the free atoms, in which any mode under 1.0 THz counts as that, but for a saddle's unstable one. Diffusion is that of a walk on the listed hops. A hop with no prefactor of its own takes that of r²SCAN's limiting one, and a form with no vibrations of its own takes the entropy of r²SCAN's lowest. The walk's count of parallel paths can be threefold off. The temperatures stand for a working chip, an accelerated test and the hottest step in making its wiring, at zero pressure. The current's force isn't calculated here. Lengths are in Å, volumes in Å³, charges in e and moments in μB. Directions have three indices. Bader charges are rough, and are left out where the program found their basins unstable.", "search": {"about": "The potential tried hops of near atoms of either element into an empty site, and of two in a chain where one alone fell back. The defect had to stay within about 5 Å across, with at most three further misplaced atoms or empty sites. It sought no saddle over 7 eV. r²SCAN screened the likely hops by single points, and refined the lowest routes by climbing-image elastic bands.", "on the potential": {"forms": 23, "elastic bands": 82}, "in r²SCAN": {"single points": 7, "relaxations": 2, "elastic bands": 3}}, "effective formation energy of its lowest form, eV": {"r²SCAN": 2.67, "PBEsol": 2.86, "RPBE": 2.51, "spread": "0.35 eV, or 13% of their mean size"}, "supercell": [[0.0, -12.8936, 0.0], [11.1662, -6.4468, 0.0], [0.0, 0.0, 15.3351]], "perfect crystal, in r²SCAN": {"Si": {}, "Ti": {}}, "forms, with energies over each method's lowest": [{"form": 1, "energy, eV": {"r²SCAN": 0.0, "PBEsol": 0.0, "RPBE": 0.0}, "in r²SCAN": {"parts": [{"part": "Ti vacancy", "site's multiplicity and symmetry": "4, 3.2", "neighbours": {"Ti": "2 at 2.42, 6 at 3.14", "Si": "6 at 2.59"}, "neighbours in the perfect cell": {"Ti": "2 at 2.56, 6 at 3.11", "Si": "6 at 2.63"}}], "structure": {"elements, in order": "Si54Ti89", "positions": [[0.8102, -6.4469, 3.8312], [9.689, -8.9797, 1.3237], [5.9892, -10.3479, 1.324], [5.1994, -8.9798, 3.7878], [8.8991, -10.3479, 3.7878], [10.3641, -12.8918, 1.2802], [0.8019, -6.4436, 8.9431], [9.6939, -8.9637, 6.3688], [6.0004, -10.36, 6.3688], [5.1865, -8.9694, 8.9433], [8.8966, -10.364, 8.9434], [10.3613, -12.8941, 6.3927], [0.8039, -6.4459, 14.0579], [9.7018, -8.9694, 11.5033], [5.9917, -10.364, 11.5035], [5.1944, -8.9639, 14.0778], [8.8878, -10.3601, 14.078], [10.3584, -12.893, 11.5019], [8.2341, -6.4595, 3.7883], [5.9881, -15.4153, 1.2806], [2.2663, -3.9249, 1.2804], [1.4584, -2.5295, 3.8316], [5.1836, -3.919, 3.8315], [6.6543, -6.4596, 1.3235], [8.2494, -6.4537, 8.9435], [5.9858, -15.4213, 6.389], [2.2622, -3.9199, 6.3889], [1.4566, -2.5241, 8.9448], [5.1798, -3.9233, 8.9448], [6.6381, -6.4632, 6.3684], [8.2503, -6.4634, 14.0782], [5.9869, -15.4241, 11.5037], [2.2592, -3.9195, 11.5037], [1.4591, -2.5261, 14.054], [5.1802, -3.9203, 14.054], [6.639, -6.4537, 11.5032], [4.5243, -12.8919, 3.8315], [2.2637, -8.9764, 1.2801], [9.7048, -16.8126, 1.2802], [8.9003, -15.4153, 3.8312], [1.4559, -10.3716, 3.8313], [2.912, -12.8938, 1.2805], [4.5299, -12.8929, 8.9449], [2.263, -8.9728, 6.3926], [9.7081, -16.8137, 6.3928], [8.9014, -15.4241, 8.943], [1.4629, -10.3662, 8.9431], [2.9182, -12.8926, 6.3889], [4.5271, -12.8942, 14.0541], [2.2655, -8.9709, 11.502], [9.7086, -16.8169, 11.5021], [8.9026, -15.4214, 14.0578], [1.46, -10.3668, 14.0579], [2.9202, -12.8904, 11.5037], [-0.002, -4.2923, 0.0002], [-0.0061, -4.2942, 2.5558], [7.444, -8.5959, 0.1341], [9.3069, -12.8846, 3.8322], [8.3704, -11.3021, 1.2692], [4.6374, -8.0447, 1.2689], [6.518, -11.3022, 3.8427], [10.2508, -8.0447, 3.8426], [1.8673, -6.4515, 1.2763], [7.4441, -8.5956, 7.6506], [-0.0059, -4.2989, 5.1114], [-0.0073, -4.2912, 7.6637], [7.4442, -8.5959, 4.9774], [9.3004, -12.8939, 8.9462], [8.3815, -11.2767, 6.3783], [4.6537, -8.0669, 6.3782], [6.5127, -11.2779, 8.9373], [10.2327, -8.0613, 8.9373], [1.8644, -6.4464, 6.3885], [7.4443, -8.5957, 12.796], [-0.0057, -4.2945, 10.2234], [-0.0094, -4.2949, 12.783], [7.4441, -8.5957, 10.2233], [9.2995, -12.89, 14.0585], [8.3756, -11.2779, 11.5095], [4.6556, -8.0613, 11.5094], [6.5068, -11.2768, 14.0685], [10.2347, -8.0671, 14.0685], [1.8577, -6.4454, 11.5014], [3.722, -2.149, 2.5548], [7.4403, -4.3022, 0.0002], [7.4443, -4.3051, 2.5559], [3.7221, -2.149, -0.0006], [5.5637, -6.4405, 3.8423], [4.6612, -4.8383, 1.2794], [0.9234, -1.6176, 1.2794], [2.7987, -4.838, 3.8353], [6.5128, -14.4976, 3.8354], [9.3247, -6.4405, 1.2694], [3.7221, -2.1489, 7.6678], [7.448, -4.3022, 5.1115], [7.4421, -4.3075, 7.6638], [3.7221, -2.1489, 5.1113], [5.587, -6.4479, 8.9371], [4.6529, -4.8418, 6.3881], [0.9245, -1.6085, 6.3883], [2.7887, -4.8329, 8.9453], [6.5132, -14.5088, 8.9454], [9.2973, -6.4433, 6.3786], [3.7221, -2.1489, 12.7798], [7.4442, -4.3044, 10.2234], [7.4463, -4.3076, 12.783], [3.7221, -2.1489, 10.2241], [5.5911, -6.4435, 14.0683], [4.6499, -4.839, 11.5005], [0.9285, -1.6074, 11.5006], [2.7931, -4.8383, 14.0582], [6.5157, -14.5026, 14.0584], [9.3013, -6.448, 11.5096], [0.0001, -8.5958, 2.5569], [3.728, -10.7458, 0.0002], [3.7283, -10.7411, 2.5559], [0.0001, -8.5957, 0.0005], [1.8549, -12.8982, 3.8354], [0.9235, -11.2849, 1.2764], [8.3757, -14.4977, 1.2763], [10.227, -17.7318, 3.8323], [2.7987, -8.0643, 3.8322], [5.5815, -12.8846, 1.2795], [0.0001, -8.5957, 7.6671], [3.7241, -10.739, 5.1114], [3.7314, -10.7416, 7.6638], [0.0, -8.5957, 5.1123], [1.8644, -12.8921, 8.9454], [0.9291, -11.285, 6.3886], [8.3726, -14.5024, 6.3885], [10.2384, -17.7325, 8.9463], [2.7936, -8.0541, 8.9461], [5.5887, -12.8898, 6.3883], [0.0001, -8.5957, 12.779], [3.7279, -10.7413, 10.2234], [3.7294, -10.7381, 12.783], [0.0, -8.5957, 10.2227], [1.8577, -12.8933, 14.0583], [0.9334, -11.2798, 11.5015], [8.3751, -14.5089, 11.5014], [10.2354, -17.7355, 14.0587], [2.7977, -8.0554, 14.0585], [5.5879, -12.894, 11.5006]]}}}, {"form": 2, "energy, eV": {"r²SCAN": 0.81, "PBEsol": 0.74, "RPBE": 0.73}, "in r²SCAN": {"parts": [{"part": "Ti vacancy", "site's multiplicity and symmetry": "6, m2m"}]}}], "hops, with energies likewise": [{"hop": 1, "from form": 1, "to form": 1, "moves": ["Ti goes 2.29 Å along about ⟨001⟩, from Ti's site to Ti's site"], "saddle, eV": {"r²SCAN": 1.69, "PBEsol": 1.57, "RPBE": 1.5}, "r²SCAN Vineyard prefactor from form 1, THz": 32.0}, {"hop": 2, "from form": 2, "to form": 2, "moves": ["Ti goes 3.2 Å along about ⟨11-2⟩, from Ti's site to Ti's site"], "saddle, eV": {"r²SCAN": 2.87, "PBEsol": 2.8, "RPBE": 2.72}}, {"hop": 3, "from form": 1, "to form": 2, "moves": ["Ti goes 3.1 Å, from Ti's site to Ti's site"], "saddle, eV": {"r²SCAN": 3.18, "PBEsol": 3.04, "RPBE": 2.89}, "r²SCAN Vineyard prefactor from form 1, THz": 4.6}], "directions": {"in the basal plane": {"the hops in one period of r²SCAN's route, each in some orientation and sense": [3, 2, 3], "limiting hop": {"r²SCAN": 3, "PBEsol": 3, "RPBE": 3}, "migration barrier, eV": {"r²SCAN": 3.18, "PBEsol": 3.04, "RPBE": 2.89, "spread": "0.29 eV, or 9% of their mean size"}, "activation energy, with its formation, eV": {"r²SCAN": 5.85, "PBEsol": 5.9, "RPBE": 5.4, "spread": "0.50 eV, or 9% of their mean size"}, "r²SCAN migration volume": 8.2, "rates": {"r²SCAN unstable mode, i THz": 4.6, "r²SCAN Vineyard prefactor from form 1, in the fixed cell, THz": 4.6, "prefactor with thermal expansion, as used, THz": 50.0, "log10 of the passages over one such saddle each way, per second, over the number of defects in the lowest form": {"100 °C": {"r²SCAN": -29.2, "PBEsol": -27.3, "RPBE": -25.3, "spread": 3.9}, "300 °C": {"r²SCAN": -14.2, "PBEsol": -13.0, "RPBE": -11.7, "spread": 2.5}, "400 °C": {"r²SCAN": -10.1, "PBEsol": -9.1, "RPBE": -7.9, "spread": 2.2}}}, "log10 of the defect's own diffusion coefficient at 300 °C, in cm²/s": {"r²SCAN": -28.5, "PBEsol": -27.3, "RPBE": -26.0}, "limiting saddle, in r²SCAN": {"moving atoms": [{"element": "Ti", "off the straight line": 0.25, "neighbours": {"Si": "1 at 2.38, 1 at 2.42, 1 at 2.44", "Ti": "1 at 2.62, 1 at 2.68"}, "moment": 0.19}], "structure": {"elements, in order": "Si54Ti89", "positions": [[0.8088, -6.4482, 3.8307], [9.8521, -8.8426, 1.1817], [5.8112, -10.328, 1.0975], [5.2555, -9.0159, 3.7034], [9.0244, -10.4288, 4.2619], [10.3008, -12.8284, 1.2937], [0.8133, -6.4528, 8.9379], [9.7022, -9.0138, 6.3148], [6.0027, -10.3733, 6.437], [5.1897, -8.9733, 8.919], [8.9075, -10.3654, 8.9972], [10.3889, -12.9097, 6.4237], [0.7904, -6.434, 14.0381], [9.6925, -8.9824, 11.5061], [5.9829, -10.3626, 11.5038], [5.1748, -8.9866, 14.0898], [8.909, -10.3231, 13.996], [10.3613, -12.8869, 11.5136], [8.2324, -6.4815, 3.799], [5.9753, -15.4293, 1.2817], [2.2369, -3.9259, 1.2921], [1.458, -2.5142, 3.8177], [5.1796, -3.9367, 3.83], [6.6307, -6.4534, 1.2811], [8.255, -6.4548, 8.9305], [5.9916, -15.4286, 6.385], [2.3055, -3.922, 6.4558], [1.4693, -2.5259, 8.9415], [5.1886, -3.9193, 8.9463], [6.6563, -6.4751, 6.3728], [8.2489, -6.4309, 14.035], [5.9865, -15.4173, 11.4924], [2.2676, -3.9162, 11.5078], [1.4602, -2.5199, 14.0536], [5.1709, -3.9219, 14.055], [6.635, -6.442, 11.4941], [4.5131, -12.9036, 3.8188], [2.2356, -8.9694, 1.2681], [9.6928, -16.7931, 1.2813], [8.8919, -15.4302, 3.8168], [1.4536, -10.3618, 3.829], [2.9471, -12.8836, 1.2808], [4.5316, -12.888, 8.9524], [2.2732, -8.9742, 6.3644], [9.7129, -16.8254, 6.387], [8.9081, -15.4263, 8.9334], [1.4607, -10.3711, 8.9516], [2.9202, -12.8917, 6.3741], [4.5211, -12.8894, 14.0589], [2.2559, -8.9697, 11.4946], [9.7036, -16.811, 11.4913], [8.8848, -15.4081, 14.0547], [1.4291, -10.3543, 14.0416], [2.9162, -12.8918, 11.4956], [-0.0406, -4.2853, -0.0029], [-0.0864, -4.249, 2.5988], [7.4752, -8.5598, 0.0216], [9.291, -12.9065, 3.8513], [7.934, -9.9569, 2.1956], [4.6046, -8.0171, 1.24], [6.5463, -11.3839, 3.9896], [10.2243, -8.1055, 3.7857], [1.8279, -6.4458, 1.2691], [7.4755, -8.6046, 7.6622], [0.1352, -4.328, 5.1681], [-0.0004, -4.291, 7.6964], [7.4173, -8.6273, 5.0167], [9.3125, -12.8979, 8.97], [8.3718, -11.3384, 6.5526], [4.6721, -8.0783, 6.3464], [6.5181, -11.2788, 8.9702], [10.2435, -8.0595, 8.931], [1.891, -6.4498, 6.3931], [7.4201, -8.5764, 12.7805], [0.0128, -4.2989, 10.2273], [0.0059, -4.2867, 12.7759], [7.4352, -8.5863, 10.2232], [9.271, -12.8798, 14.0363], [8.3691, -11.2831, 11.4855], [4.6468, -8.0521, 11.4956], [6.5269, -11.2908, 14.0217], [10.248, -8.017, 14.0214], [1.8647, -6.4427, 11.4995], [3.7215, -2.1557, 2.5526], [7.4327, -4.2921, -0.0088], [7.4344, -4.3304, 2.5515], [3.72, -2.1497, 0.0007], [5.5667, -6.4592, 3.8364], [4.6366, -4.8466, 1.2786], [0.9998, -1.5784, 1.2806], [2.7942, -4.8387, 3.8468], [6.4967, -14.5289, 3.8367], [9.2781, -6.4104, 1.2567], [3.7401, -2.1361, 7.674], [7.4523, -4.3114, 5.1085], [7.4466, -4.3112, 7.6581], [3.7172, -2.1613, 5.1135], [5.5901, -6.4488, 8.931], [4.6753, -4.8545, 6.3922], [0.932, -1.6155, 6.3958], [2.8028, -4.8395, 8.9689], [6.5224, -14.499, 8.9389], [9.3154, -6.4701, 6.3632], [3.7226, -2.1445, 12.779], [7.4477, -4.3015, 10.213], [7.4367, -4.2917, 12.7699], [3.7255, -2.1485, 10.2242], [5.5729, -6.4464, 14.0485], [4.6516, -4.8332, 11.5019], [0.9254, -1.6102, 11.4904], [2.7839, -4.8351, 14.0631], [6.4997, -14.5024, 14.0571], [9.3019, -6.4472, 11.4867], [-0.0193, -8.5687, 2.5501], [3.6504, -10.7516, -0.0357], [3.7066, -10.7421, 2.5478], [-0.0329, -8.5574, 0.0017], [1.858, -12.8875, 3.8356], [0.9126, -11.2927, 1.2671], [8.3468, -14.4942, 1.2647], [10.2276, -17.7477, 3.8256], [2.819, -8.0664, 3.8029], [5.6261, -12.8913, 1.2805], [0.0164, -8.6125, 7.6648], [3.758, -10.7307, 5.0999], [3.7155, -10.7461, 7.6621], [-0.0079, -8.5931, 5.1058], [1.8657, -12.8942, 8.939], [0.9376, -11.2806, 6.3834], [8.3796, -14.5057, 6.3788], [10.2412, -17.7368, 8.9416], [2.7982, -8.0635, 8.9346], [5.583, -12.9011, 6.3879], [-0.016, -8.5883, 12.7778], [3.7252, -10.7356, 10.2194], [3.7122, -10.7394, 12.7648], [-0.0016, -8.5918, 10.2202], [1.8566, -12.8843, 14.0494], [0.9249, -11.2822, 11.4982], [8.3732, -14.5002, 11.4944], [10.2186, -17.7101, 14.0483], [2.778, -8.0509, 14.0501], [5.5837, -12.8916, 11.5009]]}}}, "along c": {"the hops in one period of r²SCAN's route, each in some orientation and sense": [1, 1], "limiting hop": {"r²SCAN": 1, "PBEsol": 1, "RPBE": 1}, "migration barrier, eV": {"r²SCAN": 1.69, "PBEsol": 1.57, "RPBE": 1.5, "spread": "0.19 eV, or 12% of their mean size"}, "activation energy, with its formation, eV": {"r²SCAN": 4.36, "PBEsol": 4.43, "RPBE": 4.01, "spread": "0.42 eV, or 10% of their mean size"}, "r²SCAN migration volume": 0.9, "rates": {"r²SCAN unstable mode, i THz": 4.9, "r²SCAN Vineyard prefactor from form 1, in the fixed cell, THz": 32.0, "prefactor with thermal expansion, as used, THz": 41.0, "log10 of the passages over one such saddle each way, per second, over the number of defects in the lowest form": {"100 °C": {"r²SCAN": -9.2, "PBEsol": -7.7, "RPBE": -6.6, "spread": 2.6}, "300 °C": {"r²SCAN": -1.3, "PBEsol": -0.2, "RPBE": 0.4, "spread": 1.7}, "400 °C": {"r²SCAN": 0.9, "PBEsol": 1.8, "RPBE": 2.4, "spread": 1.5}}}, "log10 of the defect's own diffusion coefficient at 300 °C, in cm²/s": {"r²SCAN": -16.4, "PBEsol": -15.4, "RPBE": -14.7}, "limiting saddle, in r²SCAN": {"moving atoms": [{"element": "Ti", "off the straight line": 0.0, "neighbours": {"Si": "3 at 2.43", "Ti": "3 at 2.90"}}], "structure": {"elements, in order": "Si54Ti89", "positions": [[0.8199, -6.4598, 3.8471], [9.8369, -9.0415, 1.278], [5.8617, -10.4451, 1.278], [5.2135, -8.9851, 3.729], [8.8967, -10.333, 3.7291], [10.3731, -12.8994, 1.2779], [0.7973, -6.4387, 8.9455], [9.6934, -8.9589, 6.3573], [6.005, -10.3621, 6.3574], [5.1954, -8.9659, 8.9454], [8.889, -10.3581, 8.9454], [10.3583, -12.8926, 6.3977], [0.8198, -6.4598, 14.0439], [9.6933, -8.9589, 11.5336], [6.005, -10.362, 11.5337], [5.2134, -8.985, 14.1614], [8.8966, -10.3329, 14.1616], [10.3584, -12.8926, 11.4931], [8.2223, -6.4692, 3.7294], [5.9899, -15.4033, 1.2779], [2.2757, -3.9326, 1.278], [1.4622, -2.5336, 3.8429], [5.1851, -3.9138, 3.8429], [6.6338, -6.3006, 1.2777], [8.248, -6.4633, 8.9456], [5.9874, -15.4267, 6.3866], [2.2568, -3.9188, 6.3865], [1.4548, -2.5206, 8.9454], [5.1776, -3.9267, 8.9454], [6.634, -6.4663, 6.3571], [8.2223, -6.4693, 14.1619], [5.9874, -15.4266, 11.5045], [2.2568, -3.9187, 11.5044], [1.4621, -2.5335, 14.0479], [5.1852, -3.9138, 14.048], [6.6339, -6.4663, 11.5333], [4.5189, -12.8931, 3.843], [2.2526, -8.9805, 1.2779], [9.7067, -16.801, 1.278], [8.9065, -15.4005, 3.847], [1.4398, -10.3737, 3.8471], [2.9006, -12.8981, 1.2779], [4.5339, -12.8932, 8.9456], [2.2658, -8.9711, 6.3977], [9.7082, -16.8171, 6.3978], [8.8995, -15.4305, 8.9453], [1.4694, -10.3648, 8.9454], [2.922, -12.8887, 6.3864], [4.5189, -12.8931, 14.048], [2.2658, -8.9711, 11.4932], [9.7083, -16.8171, 11.4933], [8.9065, -15.4005, 14.0438], [1.4399, -10.3737, 14.0438], [2.9221, -12.8887, 11.5043], [0.0375, -4.3316, -0.0096], [0.0375, -4.3317, 2.5654], [7.4441, -8.5957, 1.2779], [9.3129, -12.8723, 3.8338], [8.3407, -11.3589, 1.2779], [4.603, -7.9906, 1.2778], [6.5129, -11.281, 3.7934], [10.2353, -8.0597, 3.7934], [1.8729, -6.4581, 1.2779], [7.4441, -8.5957, 7.639], [-0.0158, -4.3003, 5.1069], [-0.014, -4.2848, 7.663], [7.4442, -8.5959, 4.9638], [9.2942, -12.8941, 8.9454], [8.3814, -11.2705, 6.3569], [4.6591, -8.0701, 6.3569], [6.5128, -11.2738, 8.9455], [10.2291, -8.0633, 8.9454], [1.8617, -6.445, 6.3943], [7.4442, -8.5956, 12.927], [-0.014, -4.2847, 10.228], [-0.0158, -4.3003, 12.784], [7.4441, -8.5958, 10.2518], [9.3129, -12.8723, 14.057], [8.3814, -11.2705, 11.5339], [4.6591, -8.0701, 11.5339], [6.5128, -11.2809, 14.0976], [10.2352, -8.0597, 14.0976], [1.8618, -6.4449, 11.4967], [3.7221, -2.1489, 2.5557], [7.4547, -4.2485, -0.0096], [7.4546, -4.2485, 2.5654], [3.7221, -2.149, 0.0001], [5.5844, -6.4466, 3.7932], [4.6511, -4.789, 1.2779], [0.9712, -1.6335, 1.2779], [2.8048, -4.8462, 3.8349], [6.5166, -14.4883, 3.8349], [9.3888, -6.4378, 1.278], [3.7221, -2.1489, 7.6681], [7.4541, -4.3103, 5.1069], [7.4398, -4.3167, 7.6629], [3.7221, -2.149, 5.1166], [5.5905, -6.4502, 8.9454], [4.6483, -4.8466, 6.3881], [0.9228, -1.6022, 6.3881], [2.7845, -4.8302, 8.9455], [6.5129, -14.5139, 8.9455], [9.2919, -6.4467, 6.357], [3.7221, -2.1489, 12.7744], [7.4398, -4.3166, 10.2279], [7.4541, -4.3104, 12.784], [3.7221, -2.149, 10.2228], [5.5843, -6.4466, 14.0974], [4.6482, -4.8465, 11.5027], [0.9228, -1.6022, 11.5027], [2.8048, -4.8461, 14.056], [6.5165, -14.4883, 14.056], [9.2919, -6.4467, 11.534], [0.0, -8.5957, 2.5601], [3.6741, -10.7602, -0.0096], [3.674, -10.7603, 2.5654], [0.0, -8.5958, -0.0042], [1.8448, -12.8996, 3.8349], [0.9148, -11.2865, 1.2779], [8.3785, -14.4893, 1.2779], [10.2134, -17.7327, 3.8339], [2.8062, -8.0758, 3.8339], [5.5439, -12.918, 1.2779], [0.0, -8.5957, 7.6718], [3.7279, -10.7298, 5.1069], [3.7405, -10.7391, 7.663], [0.0, -8.5958, 5.1227], [1.8689, -12.89, 8.9454], [0.9318, -11.2835, 6.3942], [8.3727, -14.5056, 6.3942], [10.2416, -17.738, 8.9455], [2.7967, -8.0488, 8.9454], [5.5952, -12.8917, 6.3882], [0.0, -8.5957, 12.7682], [3.7405, -10.739, 10.228], [3.7278, -10.7299, 12.784], [0.0, -8.5958, 10.2191], [1.8449, -12.8996, 14.056], [0.9318, -11.2835, 11.4966], [8.3727, -14.5056, 11.4966], [10.2134, -17.7327, 14.0571], [2.8062, -8.0758, 14.057], [5.5952, -12.8916, 11.5028]]}}}}, "for reference, copper's vacancy, calculated alike": {"migration barrier, eV": {"r²SCAN": 0.81, "PBEsol": 0.82, "RPBE": 0.69}, "activation energy, with its formation, eV": {"r²SCAN": 1.96, "PBEsol": 2.07, "RPBE": 1.68}}, "doubts": ["Some of these results are doubtful; see the notes after them."], "notes_on_the_results": {"doubts": ["The search found other magnetic states, lower by up to 0.08 eV in r²SCAN. Their energies are used, but their structures weren't relaxed again. r²SCAN tends to overstate metals' magnetism."]}, "run_times": ["r²SCAN relaxation of the crystal, and its stresses in each functional, in our DFT code (16 atoms): 143 s on 16 vCPUs (AMD EPYC).", "r²SCAN relaxation in our DFT code, 3 runs (143 to 144 atoms): 18 to 113 s each on 16 vCPUs (AMD EPYC).", "r²SCAN single point, with a search for lower electronic states, in our DFT code (144 atoms): 636 s on 16 vCPUs (AMD EPYC).", "PBEsol single point, with a search for lower electronic states, in our DFT code (144 atoms): 350 s on 16 vCPUs (AMD EPYC).", "RPBE single point, with a search for lower electronic states, in our DFT code (144 atoms): 393 s on 16 vCPUs (AMD EPYC).", "r²SCAN vibrations in our DFT code, 5 runs (143 to 144 atoms): 18 to 1,390 s each on one H200.", "search for forms and paths on a learned potential (143 atoms): 1,663 s on 16 vCPUs (AMD EPYC).", "r²SCAN single points on proposed structures in our DFT code, 2 runs (143 atoms): 74 to 392 s each on 16 vCPUs (AMD EPYC).", "r²SCAN climbing-image elastic band in our DFT code, 3 runs (143 atoms): 23 to 34 s each on one H200.", "r²SCAN single point, with a search for lower electronic states, in our DFT code, 5 runs (143 atoms): 30 to 65 s each on one H200.", "PBEsol single point, with a search for lower electronic states, in our DFT code, 5 runs (143 atoms): 18 to 31 s each on one H200.", "RPBE single point, with a search for lower electronic states, in our DFT code, 5 runs (143 atoms): 17 to 31 s each on one H200."]}